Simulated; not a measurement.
{"formula": "Tl2MnTe3O12", "space_group": "R-3m", "property": "orbital make-up of the electronic states", "method": {"name": "r²SCAN, with Löwdin's projections of the states", "program": "our DFT code", "known_error": "In our tests on 61 crystals, our DFT code and VASP agreed within 0.05 eV on a centre and 1 point on a share nine times in ten, but another choice of orbitals often changes a share by 10 to 60% of itself, and typically moves a centre by 0.1 eV, or by 0.3 for an early metal's d and 0.7 for a metal's p."}, "notes": ["Our DFT code projects the states on free atoms' orbitals, made orthogonal by Löwdin's method, and our own script averages over energy, so counts and shares are approximate.", "A shell's centre is the mean energy of the middle 80% of its filled states, over all its element's atoms, and its marks are the means around their 10% and 90% points. Its count includes its share of the bonds, so a formally empty shell has one too.", "What a shell has below the lowest energy that is counted, as in the 2s bands of N, O and F, is left out, so its count can be short.", "Energies are from the valence-band top, and states are counted down to −12 eV, or −17 for Tl 6s and Te 5s. A shell may have gaps between its marks, so its centre is a mean and needn't be a level. Weight in a distant band can pull a mark far out, and the centre too.", "The shares of the highest filled and the lowest empty state are means over any states that are degenerate with them. Those within 0.3 eV can differ, since a flatter band nearby can outweigh that state.", "The rest of the states lies in shells that aren't named, such as most elements' outer s, or in no orbital, as between the atoms. Most metals' empty p shells aren't projected on, so their neighbours' counts and shares take in part of that weight.", "These states are calculated without spin–orbit coupling, which would split Te 5p and Tl 6p.", "The remaining notes are on the crystal's structure and ground state.", "r²SCAN can choose the wrong magnetic order, or give one to a crystal that really has none."], "caution": "The crystal's structure or ground state is in some doubt; see the notes after the results.", "structure": {"cell": {"a": 7.149, "c": 17.007}, "sites": [["Tl", "6c", 0, 0, 0.365], ["Mn", "3a", 0, 0, 0], ["Te", "9d", 0.5, 0, 0.5], ["O", "18h", 0.1279, 0.8721, 0.9401], ["O", "18h", 0.1311, 0.8689, 0.1949]], "relaxed_in": "r²SCAN", "starting_structure": "a guess, made by putting other elements into another crystal's structure, and relaxing or resizing it with learned potentials"}, "values": {"filled_shells": {"Tl 6s": {"electrons_per_atom": 1.9, "centre_eV": -2.29, "lower_mark_eV": -4.4, "upper_mark_eV": -0.5}, "Tl 6p": {"electrons_per_atom": 0.4, "centre_eV": -2.77, "lower_mark_eV": -4.8, "upper_mark_eV": -1.0}, "Mn 3d": {"electrons_per_atom": 4.8, "centre_eV": -3.01, "lower_mark_eV": -5.7, "upper_mark_eV": -0.3}, "Te 5s": {"electrons_per_atom": 0.7, "centre_eV": -10.07, "lower_mark_eV": -11.3, "upper_mark_eV": -5.9}, "Te 5p": {"electrons_per_atom": 1.3, "centre_eV": -5.99, "lower_mark_eV": -8.6, "upper_mark_eV": -3.1}, "O 2p": {"electrons_per_atom": 5.0, "centre_eV": -2.69, "lower_mark_eV": -6.6, "upper_mark_eV": -0.6}}, "shares_within_0.3_eV_of_the_valence_band_top_percent": {"O 2p": 78, "Mn 3d": 15, "Tl 6s": 5, "the rest": 2}, "shares_within_0.3_eV_of_the_conduction_band_bottom_percent": {"Mn 3d": 42, "O 2p": 30, "Te 5s": 14, "Te 5p": 2, "Tl 6p": 1, "the rest": 10}, "shares_of_the_highest_filled_state_percent": {"O 2p": 73, "Mn 3d": 22, "Tl 6s": 3, "the rest": 1}, "shares_of_the_lowest_empty_state_percent": {"Mn 3d": 43, "O 2p": 28, "Te 5s": 13, "Te 5p": 3, "Tl 6p": 1, "the rest": 11}}, "ground_state": {"method": "r²SCAN", "program": "our DFT code", "energy_above_hull_meV_per_atom": 0, "magnetic_order": "antiferromagnetic"}, "notes_on_the_results": {"notes": ["The remaining notes are on the crystal's structure and ground state.", "The spins lie 7.0 Å or more apart and hardly couple, so they would be paramagnetic at all but the lowest temperatures.", "Without a U, the gap in r²SCAN of a compound with moments on an open d shell can be several times too narrow."]}, "run_times": {"this_property": ["Our DFT code, r²SCAN single point with density of states (36 atoms, 4×4×4 k-mesh, 9×9×9 k-mesh for the density of states, spin-polarised): 2.0 min on 16 vCPUs (Intel Xeon)."]}}